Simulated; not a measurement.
{"series": "Local modes of v_Ga–H_i(-2) across hosts", "what_changes": "the host", "about": "These values are gathered from the members' own records, and the series may have further members that aren't given here. A pair of members is compared in the methods that have both. The methods disagree on it if two put it in opposite orders, each by more than any stated margin, and it's otherwise too close to tell if one is within that margin. Signs are counted likewise. A percentage is null where the mean size is within the margin. Agreement between methods doesn't show that they're right.", "quantities": [{"quantity": "the harmonic wavenumber of the highest local vibrational mode of the defect's light atoms and their neighbours, in cm⁻¹", "methods_and_checks": ["Plane-wave PAW DFT in VASP, by finite displacements, in cells of 64 to 224 sites. Each method relaxes the defect itself, on one fixed lattice. A mode counts as local only outside the host's phonon bands, so a defect with none may still vibrate faster than one whose mode lies in a gap between them. Another method's value is for the mode that is highest in r²SCAN, though it may not be that method's own highest. It's r²SCAN's value times their ratio, which may be from a smaller cell or fewer k-points. A small v is a vacancy. For modes of H, r²SCAN passed a check against 43 measured lines, mostly stretches, in Si, Ge, III–V and II–VI compounds and oxides. Taking the anharmonic fundamental where one is given, it was 3.3% off on average and 12% at worst, and its changes between defects in one host were 15% off, with the right sign in all 61 that were over 3%. Ten of those stretches have only a harmonic value, which was 5% too high on average. With the same anharmonic shifts, HSE06 was about 4% off (mostly too high), PBEsol 6% (mostly too low) and RPBE 3%."], "members": [{"member": "In₀.₅Ga₀.₅As, with In and Ga in alternate (001) planes (the real alloy is mostly random)", "note": "In r²SCAN it lies 713% above the host's phonon bands. The light atom with the largest share is H (99%), which is nearest to As at 1.51 Å.", "r²SCAN": 2174.0, "HSE06": 2172.0, "PBEsol": 2028.0, "RPBE": 2090.0}, {"member": "crystalline InGaZnO₄, with Ga and Zn ordered in rows", "note": "In r²SCAN it lies 390% above the host's phonon bands. The light atom with the largest share is H (94%), which is nearest to O at 0.98 Å.", "r²SCAN": 3418.0, "HSE06": 3527.0, "PBEsol": 3190.0, "RPBE": 3275.0}, {"member": "wurtzite GaN", "note": "In r²SCAN it lies 336% above the host's phonon bands. The light atom with the largest share is H (93%), which is nearest to N at 1.03 Å.", "r²SCAN": 3238.0, "HSE06": 3302.0, "PBEsol": 3098.0, "RPBE": 3181.0}, {"member": "zinc-blende GaAs", "note": "In r²SCAN it lies 659% above the host's phonon bands. The light atom with the largest share is H (99%), which is nearest to As at 1.51 Å.", "r²SCAN": 2166.0, "HSE06": 2161.0, "PBEsol": 1983.0, "RPBE": 2061.0}, {"member": "zinc-blende GaP", "note": "In r²SCAN it lies 487% above the host's phonon bands. The light atom with the largest share is H (97%), which is nearest to P at 1.42 Å.", "r²SCAN": 2334.0, "HSE06": 2341.0, "PBEsol": 2163.0, "RPBE": 2264.0}, {"member": "zinc-blende GaSb", "note": "In r²SCAN it lies 724% above the host's phonon bands. The light atom with the largest share is H (99%), which is nearest to Sb at 1.71 Å.", "r²SCAN": 1913.0, "HSE06": 1938.0, "PBEsol": 1754.0, "RPBE": 1796.0}, {"member": "β-Ga₂O₃", "note": "In r²SCAN it lies 347% above the host's phonon bands. The light atom with the largest share is H (94%), which is nearest to O at 0.97 Å.", "r²SCAN": 3619.0, "HSE06": 3692.0, "PBEsol": 3410.0, "RPBE": 3522.0}], "agreement": {"margin": 10.0, "all methods": {"on_each_member's_sign": {"agree": 7, "disagree": 0}, "on_each_pair's_order": {"agree": 20, "disagree": 0, "too_close_to_tell": 1}}, "HSE06 against r²SCAN": {"on_each_member's_sign": {"agree": 7, "disagree": 0}, "on_each_pair's_order": {"agree": 20, "disagree": 0, "too_close_to_tell": 1}, "mean_difference": 38.7, "mean_absolute_difference_as_percent_of_the_mean_size": 1.5, "mean_absolute_difference_in_changes_between_members_as_percent_of_their_mean_size": 6.3}, "PBEsol against r²SCAN": {"on_each_member's_sign": {"agree": 7, "disagree": 0}, "on_each_pair's_order": {"agree": 20, "disagree": 0, "too_close_to_tell": 1}, "mean_difference": -177.0, "mean_absolute_difference_as_percent_of_the_mean_size": 6.6, "mean_absolute_difference_in_changes_between_members_as_percent_of_their_mean_size": 4.8}, "RPBE against r²SCAN": {"on_each_member's_sign": {"agree": 7, "disagree": 0}, "on_each_pair's_order": {"agree": 20, "disagree": 0, "too_close_to_tell": 1}, "mean_difference": -96.1, "mean_absolute_difference_as_percent_of_the_mean_size": 3.6, "mean_absolute_difference_in_changes_between_members_as_percent_of_their_mean_size": 4.3}}}]}